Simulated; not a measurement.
{"property": "cleavage with guests", "host": "CoSi2", "host_structure": "fluorite-type", "plane": "(1 1 1)", "guest": "V on Co sites", "coverage": "2.05 per nm², which is 1 in 4 of the plane's own cells", "series": ["The cleavage of fluorite-type CoSi2 on (1 1 1), with guests on Co sites, 1 in 4 cells", "The cleavage of fluorite-type CoSi2 on (1 1 1), with V on Co sites"], "definition": "The guests lie in an ordered sheet at the cut. The work of separation is the energy to part the crystal at a cut, per unit area, and so is the sum of the two new faces' energies. The rigid one moves the two sides apart with no atom relaxed, and the traction is its slope with the opening. The relaxed work's change for each guest is the guest's energy on the new face less that in the crystal, which is the segregation energy in Rice and Wang's theory of embrittlement. A negative one weakens the crystal. The number of guests is fixed, as in a fast fracture, and every cell is neutral. The relaxed work takes them from their lowest form in the crystal to their lowest on a face, and the rigid one parts the crystal as it has relaxed around them. The rigid values are those of one cut. The cut one layer further along, or one that leaves the guests on the other half, can be weaker. Other defects of the same atoms in the crystal, such as an interstitial guest beside a vacancy, weren't searched, and may be lower. The z axis is the plane's normal, so a slab's upper face is (1 1 1).", "method": "r²SCAN in VASP 6.6.1 (a patched build), on 48 sites that are 12.3 Å thick, in a cell of 7.51 × 7.51 Å at 60°, with about 12.5 Å of vacuum once they're apart. The learned potential PET-MAD ranked the plane's cuts, of which r²SCAN's lowest was taken, and searched the clean faces for a reconstruction in this cell. It then relaxed the guest from the faces' outermost Co sites, and from each sort of Co site in the crystal, in 22 relaxations. r²SCAN relaxed the lowest forms, and every value and structure here is DFT's. In the crystal the plane's lattice and the cell's lean were held, and its height relaxed on the coarser mesh, so the traction at no opening isn't quite zero. The guest started from 6 and 2 μB, which VASP spreads over all its valence electrons, so that its d shell gets under half. In the guest's relaxations, the host's own atoms were given moments only on a face whose clean form has some. Proposed forms in which a layer peels off were left out, since in a metastable crystal they begin another phase. So were clean faces on which the search's heat or hard shakes had put an atom on another element's site, or sunk one metal below another, which takes diffusion. The slab's middle, with 16 of its atoms, was held as in the crystal. The rest was relaxed on 12 k-points, and the energy is on 36 k-points, with Methfessel–Paxton smearing of 0.2 eV and, where its faces differ, a dipole correction. A relaxation had that only if the slab has a gap and its two vacuum levels differ by over 1 eV. The closed cell has the same points in the plane, and its cut was opened by lengthening its third vector, with fewer points along that as it opens, which can move the curve's tail by up to 3% of the work. All values are from plane waves to 600 eV and the PAW datasets Co_sv_GW, Si and V_sv_GW. Stresses were corrected for the basis's Pulay stress. Moments, parallel on each face, were tried on any d elements among the atoms that lose bonds. A magnetic state is given if it's over 4 meV lower, so where moments are just setting in, a traction can be too high by a few per cent of the peak. PBEsol, RPBE and r²SCAN+rVV10 repeated the key energies, and the traction at r²SCAN's peak, as single points on its structures, strained to their own lattices, but for r²SCAN+rVV10, which is on r²SCAN's. The other functionals had the starting moments of r²SCAN's magnetic states, and tried no others. Bader's charges are from critic2. Neighbours are listed out to 2.81 Å, or to 1.22 times the nearest one's distance if that is more, and gaps are those on the k-mesh. There is no spin–orbit coupling, zero-point motion or temperature.", "known_errors": "Values of this sort haven't been checked against measurements. In a few tests, a finer k-mesh, a thicker slab or single points in a second code, our DFT code, moved a guest's change in the relaxed work by about 0.01 eV, or under 1% of its cell's work. A harder search of 9 random cases moved none by over 0.01 eV. Those forms are included, but a face, or a guest on a site, may have a lower one too. The changes in the rigid work and the traction depend far more on the guest's form, and on how it lies to the cut: with N in AlN, two equally low forms give the first as 0.0 and −1.0 eV. ", "doubts": ["Some of these results are doubtful; see the notes after them."], "agreement_on_that_change": "The methods agree on the sign. They span 0.25 eV, or 37% of their mean size.", "change_in_the_rigid_work_eV_per_guest": {"r2SCAN": -0.41, "PBEsol": -0.25, "RPBE": -0.23, "r2SCAN+rVV10": -0.4}, "change_in_the_peak_traction_percent": {"r2SCAN": -4.2, "PBEsol": -1.6, "RPBE": -1.4, "r2SCAN+rVV10": -4.5}, "agreement_on_the_traction's_change": "A method is within 1.5 percentage points of zero, so the sign is unsure. The methods span 3.1 percentage points, or 106% of their mean size.", "relaxed_work_of_separation_J_per_m2": {"with_guests": {"r2SCAN": 3.1, "PBEsol": 3.23, "RPBE": 2.46, "r2SCAN+rVV10": 3.59}, "clean": {"r2SCAN": 3.36, "PBEsol": 3.42, "RPBE": 2.63, "r2SCAN+rVV10": 3.84}}, "peak_traction_GPa": {"with_guests": {"r2SCAN": 29.4, "PBEsol": 28.7, "RPBE": 24.8, "r2SCAN+rVV10": 30.4}, "clean": {"r2SCAN": 30.7, "PBEsol": 29.2, "RPBE": 25.2, "r2SCAN+rVV10": 31.8}}, "cut": {"bonds_broken_in_the_cell": "8 Co–Si of 2.30 Å, 12 Si–Si of 2.66 Å", "outermost_atoms": "4 Si on both faces", "gap_between_its_atomic_planes_ang": 1.53}, "perfect_crystal_r2SCAN": {"space_group": "Fm-3m (225)", "conventional_cell_to_which_the_indices_refer": {"a_ang": 5.313}, "atoms": [{"element": "Si", "neighbours_ang": "4 Co at 2.300, 6 Si at 2.656", "bader_charge_e": 0.61}, {"element": "Co", "neighbours_ang": "8 Si at 2.300", "bader_charge_e": -1.22}]}, "guest_in_the_crystal_r2SCAN": {"distance_from_the_cut's_middle_ang": 1.27, "neighbours_ang": "1 Si at 2.361, 1 Si at 2.391, 1 Si at 2.421, 2 Si at 2.476, 1 Si at 2.501, 1 Si at 2.526, 1 Si at 2.578", "bader_charge_e": 0.72, "expansion_along_the_normal_ang": 0.07, "starts_on_the_coarser_mesh": [{"start": "one of the search's, from 6 μB on the guest", "energy_eV": 0.57, "distance_from_the_cut's_middle_ang": 1.59, "neighbours_ang": "6 Si at 2.427, 2 Si at 2.447"}, {"start": "one of the search's, from 2 μB on the guest", "energy_eV": 0.57, "distance_from_the_cut's_middle_ang": 1.59, "neighbours_ang": "6 Si at 2.426, 2 Si at 2.448"}, {"start": "one of the search's, from 6 μB on the guest", "ended": "as the one given"}], "structure": {"cell_ang": [[7.513, 0.0, 0.0], [3.757, 6.507, 0.0], [-3.757, -2.169, 12.337]], "atoms_ang": ["Si -0.239 0.099 1.053", "Co 1.721 1.132 1.416", "Si -1.944 -1.107 2.364", "Si 1.834 1.106 3.810", "Co 3.712 2.196 4.571", "Si 0.001 0.000 5.390", "Si 3.778 2.173 6.900", "Co 5.635 3.311 7.683", "Si 1.951 0.995 8.449", "Si 5.601 3.413 9.973", "Si 3.836 2.128 11.540", "Si 1.858 3.349 0.732", "Co 3.758 4.415 1.416", "Si -0.109 2.202 2.383", "Si 3.753 4.361 3.808", "Co 5.629 5.450 4.579", "Si 1.860 3.245 5.422", "Si 5.696 5.448 6.886", "Co 7.606 6.510 7.669", "Si 3.741 4.331 8.461", "Si 7.805 6.525 9.932", "Co 9.607 7.809 10.725", "Si 5.507 5.254 11.719", "Si 3.648 -0.004 0.814", "Co 5.432 1.108 1.704", "Si 1.863 -1.055 2.303", "Si 5.617 1.085 3.958", "Co 7.498 2.180 4.646", "Si 3.754 0.012 5.369", "Si 7.513 2.172 6.930", "Co 9.396 3.189 7.742", "Si 5.711 1.141 8.416", "Si 9.481 2.965 9.987", "Co 11.116 4.301 10.812", "Si 7.825 1.923 11.503", "Si 5.648 3.192 0.807", "Co 7.478 4.331 1.525", "Si 3.596 2.250 2.285", "Si 7.494 4.342 3.866", "Co 9.395 5.398 4.634", "Si 5.612 3.281 5.375", "Si 9.436 5.368 6.929", "Co 11.307 6.489 7.685", "Si 7.539 4.348 8.498", "Si 11.375 6.459 9.961", "Co 13.390 7.264 10.801", "Si 9.558 5.731 11.521", "V 7.696 4.301 11.071"]}}, "guest_on_a_face_r2SCAN": {"face": "upper", "height_over_the_host's_outermost_atom_ang": -0.43, "neighbours_ang": "3 Si at 2.481, 3 Si at 2.509, 1 Si at 2.609", "bader_charge_e": 0.87, "moment_muB": 1.17, "work_function_eV": {"upper_face": 4.89, "lower_face": 5.22}, "moment_muB_per_cell": 0.98, "starts_on_the_coarser_mesh": [{"start": "one of the search's, from 6 μB on the guest", "ended": "as the one given"}, {"start": "one of the search's, from 2 μB on the guest", "energy_eV": 0.0}], "structure": {"cell_ang": [[7.513, 0.0, 0.0], [3.757, 6.507, 0.0], [0.0, 0.0, 23.2]], "atoms_ang": ["Si 0.000 -0.001 6.378", "Co 1.879 1.084 7.027", "Si -1.878 -1.086 7.787", "Si 1.879 1.082 9.323", "Co 3.757 2.168 10.084", "Si 0.000 -0.001 10.851", "Si 3.757 2.168 12.385", "Co 5.635 3.253 13.151", "Si 1.894 1.041 13.887", "Si 5.481 3.443 15.418", "Si 3.757 2.168 16.788", "Si 1.878 3.255 6.380", "Co 3.757 4.337 7.027", "Si 0.000 2.169 7.787", "Si 3.756 4.338 9.323", "Co 5.635 5.422 10.084", "Si 1.879 3.253 10.851", "Si 5.635 5.422 12.385", "Co 7.514 6.506 13.151", "Si 3.712 4.346 13.887", "Si 7.755 6.544 15.418", "Co 9.564 7.879 16.190", "Si 5.261 5.287 17.013", "Si 3.755 -0.002 6.380", "Co 5.635 1.084 7.027", "Si 1.879 -1.085 7.787", "Si 5.637 1.085 9.323", "Co 7.514 2.168 10.084", "Si 3.757 -0.001 10.851", "Si 7.514 2.168 12.385", "Co 9.392 3.253 13.151", "Si 5.665 1.118 13.887", "Si 9.304 3.024 15.418", "Co 10.935 4.342 16.190", "Si 7.817 1.912 17.013", "Si 5.637 3.252 6.380", "Co 7.514 4.337 7.033", "Si 3.757 2.168 7.788", "Si 7.514 4.337 9.328", "Co 9.392 5.422 10.084", "Si 5.635 3.253 10.851", "Si 9.392 5.422 12.385", "Co 11.270 6.506 13.151", "Si 7.514 4.337 13.978", "Si 11.270 6.506 15.422", "Co 13.313 7.297 16.190", "Si 9.463 5.813 17.013", "V 7.514 4.337 16.587"]}}, "clean_slab_r2SCAN": {"work_function_eV": 5.18, "largest_move_from_the_crystal's_sites_ang": 0.13}, "rigid_opening_with_guests_r2SCAN": {"columns": ["opening_ang", "energy_J_per_m2", "traction_GPa", "largest_moment_muB"], "rows": ["0 | 0.0 | 0.12 | –", "0.25 | 0.388 | 25.8 | –", "0.45 | 0.951 | 29.4 | 0.79", "0.65 | 1.515 | 26.6 | 0.93", "0.9 | 2.1 | 20.4 | 0.99", "1.4 | 2.808 | 8.6 | 1.03", "2.2 | 3.161 | 2.43 | 1.14", "apart | 3.35 | – | 1.14"]}, "rigid_opening_clean_r2SCAN": {"columns": ["opening_ang", "energy_J_per_m2", "traction_GPa"], "rows": ["0 | 0.0 | 0.26", "0.25 | 0.413 | 27.4", "0.45 | 1.008 | 30.7", "0.65 | 1.592 | 27.8", "0.9 | 2.206 | 21.7", "1.4 | 2.965 | 8.74", "2.2 | 3.303 | 2.13", "apart | 3.483 | –"]}, "notes_on_the_results": {"doubts": ["From either of two starts, a single point for PBEsol's value kept under half the moments of the state that it repeats, so it may be another magnetic state's.", "From either of two starts, a single point for RPBE's value kept under half the moments of the state that it repeats, so it may be another magnetic state's."]}, "run_times": ["r²SCAN relaxation of the crystal, in VASP (3 atoms): 308 s on 16 vCPUs (AMD EPYC).", "a search of cuts and their faces on the learned potential PET-MAD (12 atoms): 137 s on 16 vCPUs (AMD EPYC).", "r²SCAN relaxation of a slab, in VASP (12 atoms): 351 s on 16 vCPUs (AMD EPYC).", "r²SCAN trial of moments, in VASP (12 atoms): 298 s on 16 vCPUs (AMD EPYC).", "r²SCAN relaxation of a slab, from a shake, in VASP (12 atoms): 1,042 s on 16 vCPUs (AMD EPYC).", "a search of faces in a wider cell on the learned potential PET-MAD (48 atoms): 254 s on 16 vCPUs (Intel Xeon).", "r²SCAN relaxation of a slab, in VASP, 3 runs (48 atoms): 538 to 4,328 s each on 32 vCPUs (AMD EPYC, Intel Xeon).", "r²SCAN trial of moments, in VASP, 5 runs (48 atoms): 1,131 to 4,165 s each on 32 vCPUs (AMD EPYC, Intel Xeon).", "r²SCAN relaxation of a slab, from a shake, in VASP (48 atoms): 2,928 s on 32 vCPUs (AMD EPYC).", "a search of a guest's sites on the learned potential PET-MAD (48 atoms): 139 s on 16 vCPUs (AMD EPYC).", "r²SCAN single point of the closed cell, in VASP, 3 runs (48 atoms): 535 to 28,532 s each on 32 vCPUs (AMD EPYC, Intel Xeon).", "r²SCAN single point of a slab, in VASP, 4 runs (48 atoms): 1,134 to 8,029 s each on 32 vCPUs (AMD EPYC, Intel Xeon).", "r²SCAN single point of a partly opened cut, in VASP, 12 runs (48 atoms): 600 to 10,983 s each on 32 vCPUs (AMD EPYC, Intel Xeon).", "PBEsol relaxation of the crystal, in VASP (3 atoms): 21 s on 16 vCPUs (AMD EPYC).", "PBEsol single point of the closed cell, in VASP, 2 runs (48 atoms): 426 to 1,802 s each on 32 vCPUs (AMD EPYC, Intel Xeon).", "PBEsol single point of a slab, in VASP, 6 runs (48 atoms): 687 to 7,777 s each on 32 vCPUs (AMD EPYC, Intel Xeon).", "PBEsol single point of a partly opened cut, in VASP, 3 runs (48 atoms): 433 to 7,521 s each on 32 vCPUs (AMD EPYC).", "RPBE relaxation of the crystal, in VASP (3 atoms): 29 s on 16 vCPUs (AMD EPYC).", "RPBE single point of the closed cell, in VASP, 2 runs (48 atoms): 679 to 1,869 s each on 32 vCPUs (AMD EPYC, Intel Xeon).", "RPBE single point of a slab, in VASP, 6 runs (48 atoms): 578 to 6,619 s each on 32 vCPUs (AMD EPYC, Intel Xeon).", "RPBE single point of a partly opened cut, in VASP, 3 runs (48 atoms): 501 to 8,640 s each on 32 vCPUs (AMD EPYC).", "r²SCAN+rVV10 single point of the closed cell, in VASP, 2 runs (48 atoms): 1,139 to 2,347 s each on 32 vCPUs (AMD EPYC, Intel Xeon).", "r²SCAN+rVV10 single point of a slab, in VASP, 4 runs (48 atoms): 1,374 to 5,683 s each on 32 vCPUs (AMD EPYC, Intel Xeon).", "r²SCAN+rVV10 single point of a partly opened cut, in VASP, 2 runs (48 atoms): 1,111 to 6,727 s each on 32 vCPUs (AMD EPYC).", "r²SCAN relaxation of the crystal with its guest, in VASP, 3 runs (48 atoms): 2,322 to 7,639 s each on 32 vCPUs (AMD EPYC)."]}